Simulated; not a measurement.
{"formula": "LaAu4Zn9", "space_group": "I4/mcm", "property": "plasma frequency and Fermi velocity", "method": {"name": "r²SCAN", "program": "The DFT code and BoltzTraP2 26.3.1", "known_error": "In our tests on 28 metals, its plasma frequencies missed the measured ones by 13% in the median and were mostly too high, most of all in the magnets Fe and FeSn, at 1.7 and 2.6 times the measured."}, "notes": ["BoltzTraP2 interpolated the bands from 1992 irreducible k-points. The sums over the Fermi surface are at 300 K, without spin–orbit coupling. The plasma frequency is Drude's, unscreened. All electrons are taken to have one mean free path λ, which isn't calculated. Correlations that make electrons heavier are left out."], "values": {"plasma_frequency_eV": 3.95, "rms_fermi_velocity_1e5_m_per_s": 5.12, "resistivity_times_mean_free_path_1e-16_ohm_m2": 17.7, "lowest_plasma_frequency_eV": 3.87, "highest_plasma_frequency_eV": 3.98, "resistivity_times_mean_free_path_along_best_axis_1e-16_ohm_m2": 17.6, "resistivity_times_mean_free_path_along_worst_axis_1e-16_ohm_m2": 17.8}, "structure": {"cell": {"a": 8.65, "c": 12.531}, "sites": [["La", "4a", 0, 0, 0.25], ["Au", "16l", 0.1785, 0.6785, 0.1239], ["Zn", "4d", 0, 0.5, 0], ["Zn", "16k", 0.0633, 0.1973, 0], ["Zn", "16l", 0.1185, 0.6185, 0.3218]], "relaxed_in": "r²SCAN", "starting_structure": "a guess, made by putting other elements into another crystal's structure, and relaxing or resizing it with learned potentials"}, "ground_state": {"method": "r²SCAN", "program": "dft", "energy_above_hull_meV_per_atom": 0, "magnetic_order": "none"}, "notes_on_the_results": {"notes": ["The plasma frequency is 3.98 eV in the ab plane and 3.87 along c, with a root mean square of 3.95. On their own k-mesh, these sums have 0.38 states per eV and atom at the Fermi level.", "The resistivity times λ is 17.8 × 10⁻¹⁶ Ω m² in the ab plane and 17.6 along c, with a harmonic mean of 17.7."]}, "run_times": {"this_property": ["r²SCAN single point with band energies, 13 runs (28 atoms, 5×5×5 k-mesh): from 20 s (bands at 50 k-points) to 3.1 min (bands at 664 k-points) on 16 vCPUs (Intel Xeon), summing to 23 min.", "BoltzTraP2, band interpolation and Boltzmann transport, 6 runs (28 atoms, 8 bands): from 3 s (27 irreducible k-points) to 28 s (1,992 irreducible k-points) on 4 vCPUs (AMD EPYC), summing to 51 s.", "Together these used 6.1 vCPU-hours."]}}